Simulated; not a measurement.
{"series": "Adsorption of the hydrides of Si, P, S and Cl on chlorinated rutile TiO₂(110), with 2.6 terminal Cl and 2.6 bridging Cl per nm²", "what_changes": "the element", "about": "These values are gathered from the members' own records, and the series may have further members that aren't given here. A pair of members is compared in the methods that have both. The methods disagree on it if two put it in opposite orders, each by more than any stated margin, and it's otherwise too close to tell if one is within that margin. Signs are counted likewise. A percentage is null where the mean size is within the margin. Agreement between methods doesn't show that they're right.", "quantities": [{"quantity": "adsorption energy, in eV", "methods_and_checks": ["Plane-wave PAW DFT, with one adsorbate in a periodic slab's cell. A learned potential proposed the poses, r²SCAN+rVV10 relaxed the best, and the other functionals took its lowest structure, which they relaxed again on metals and left as it was elsewhere, so another form may be lower in them. Each value is for the lowest structure found in which the adsorbate stays whole, counted from the clean slab and the free adsorbate, and is negative for binding. A member that reacted in every start, or in effect in its lowest structure, is missing. Reactions weren't searched for and no barrier was calculated, so a member with no remark on a lower product may be only metastable too. Members can also differ in their cell, as each one's coverage shows, and unlike surfaces in their slab's thickness and in how fully they're ended."], "members": [{"member": "SiH4", "note": "0.9 per nm²; H bonded to the surface's Ti at 2.19 Å; the search also met a lower product of a reaction, at -1.62 eV in r²SCAN+rVV10; its class is unchecked against measurements", "r²SCAN+rVV10": -0.56, "rev-vdW-DF2": -0.48, "RPBE-D3": -0.52, "HSE06-D3": -0.68, "ωB97M-V": -0.63}, {"member": "H2S", "note": "0.9 per nm²; S bonded to the surface's Ti at 2.69 Å, hydrogen-bonded; its class is unchecked against measurements", "r²SCAN+rVV10": -0.92, "rev-vdW-DF2": -0.81, "RPBE-D3": -0.74, "HSE06-D3": -1.02, "ωB97M-V": -0.9}, {"member": "HCl", "note": "0.9 per nm²; Cl bonded to the surface's Ti at 2.61 Å, hydrogen-bonded; its class is unchecked against measurements", "r²SCAN+rVV10": -0.68, "rev-vdW-DF2": -0.56, "RPBE-D3": -0.42, "HSE06-D3": -0.69, "ωB97M-V": -0.56}], "agreement": {"margin": 0.05, "all methods": {"on_each_member's_sign": {"agree": 3, "disagree": 0}, "on_each_pair's_order": {"agree": 2, "disagree": 1}}, "rev-vdW-DF2 against r²SCAN+rVV10": {"on_each_member's_sign": {"agree": 3, "disagree": 0}, "on_each_pair's_order": {"agree": 3, "disagree": 0}, "mean_difference": 0.103, "mean_absolute_difference_as_percent_of_the_mean_size": 14.4, "mean_absolute_difference_in_changes_between_members_as_percent_of_their_mean_size": 11.1}, "RPBE-D3 against r²SCAN+rVV10": {"on_each_member's_sign": {"agree": 3, "disagree": 0}, "on_each_pair's_order": {"agree": 2, "disagree": 1}, "mean_difference": 0.16, "mean_absolute_difference_as_percent_of_the_mean_size": 22.2, "mean_absolute_difference_in_changes_between_members_as_percent_of_their_mean_size": 61.1}, "HSE06-D3 against r²SCAN+rVV10": {"on_each_member's_sign": {"agree": 3, "disagree": 0}, "on_each_pair's_order": {"agree": 2, "disagree": 0, "too_close_to_tell": 1}, "mean_difference": -0.0767, "mean_absolute_difference_as_percent_of_the_mean_size": 10.6, "mean_absolute_difference_in_changes_between_members_as_percent_of_their_mean_size": 30.6}, "ωB97M-V against r²SCAN+rVV10": {"on_each_member's_sign": {"agree": 3, "disagree": 0}, "on_each_pair's_order": {"agree": 2, "disagree": 1}, "mean_difference": 0.0233, "mean_absolute_difference_as_percent_of_the_mean_size": 9.7, "mean_absolute_difference_in_changes_between_members_as_percent_of_their_mean_size": 52.8}}}]}